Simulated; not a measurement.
{"material": "P4/mmm CoPt(001) on R-3m YOF(0001)", "family": "metals on semiconductors and insulators", "design": {"substrate": "YOF", "film": "CoPt", "fit": 1}, "method": "One abrupt interface between two stoichiometric slabs in vacuum, at 0 K, with the film strained to the substrate. Each crystal was relaxed beforehand in r²SCAN+rVV10 in VASP. The learned potential PET-MAD ranked its faces and endings, and with D3 chose the arrangement, and but for a ferromagnet set the film's thinning and inner displacements and each slab's far face, which DFT holds as they are. r²SCAN+rVV10 in our DFT code (PAW, 480 eV, dipole correction) relaxed up to 6 Å on each side of the interface, and the same atoms of each slab alone, for up to three pairs of endings. The values are those of the pair with the highest work of separation less what its two cuts cost in the potential. Band edges are those of the unstrained bulk crystals in HSE06, plus any spin–orbit shift from r²SCAN in VASP, lined up by the atoms' potentials in each slab's middle, and followed to the interface along any field there.", "check_against_measurements": {"summary": "The barriers were compared with published measurements on 249 pairs, whatever face was measured and with a pair's two barriers related by its measured gap, and were 0.45 eV off for electrons and 0.53 for holes (root mean square), with the largest misses on wide gaps. Their differences between two substrates under one metal beat predicting none, though for electrons only narrowly without the gaps of over 5 eV, but those between two metals on one substrate didn't: they were 0.44 eV off against 0.38, though 70% of those measured at 0.2 eV or more had the right sign. The works were compared with those of 62 pairs, mostly from liquid drops on ceramics or glass and then raised by 28% (the median by which the solid metals' calculated surface energies exceed their liquids' measured surface tensions), and were 0.76 J/m² too high on average, most of all on nitrides, SiC and diamond, and their differences were worse than predicting none (1.04 against 0.54 J/m²). The dipole is unchecked. Where two metals' barriers were calculated to differ by 0.65 eV or more, the measured difference was typically a third of that, so a ranking of metals is the calculation's, and may not hold in real contacts. The 25 electron barriers that were calculated at 0.6 eV or less, with 1.5 eV or more for holes, were 0.5 eV too low on average. About a fifth of the library was added after this comparison: most of its magnets, ordered alloys and semimetals, every crystal of over 24 atoms, and those with Pr, Nd or a noble gas. Eleven electron barriers with those metals, seven of them Cr's, were then 0.77 eV off, or 0.43 without Cr on BN, which was 2.2 eV too low. Three more were stopped unfinished.", "properties": {"electron barrier": {"bar": "missed, with an error in a change of substrate of 0.63 eV, against a bar of 0.40 and 1.31 for predicting no change", "least_change_taken_as_resolved": "0.65 eV"}, "hole barrier": {"bar": "missed, with an error in a change of substrate of 0.80 eV, against a bar of 0.40 and 1.71 for predicting no change", "least_change_taken_as_resolved": "0.8 eV"}}, "failed": {"a barrier's change between two metals on one substrate": "an error of 0.44 eV, against a bar of 0.40 and 0.38 for predicting no change", "work of separation": "an error in a change of 1.04 J/m², against a bar of 0.45 and 0.54 for predicting no change"}}, "known_limit": "Against measurements of liquid metals on crystals with a gap, this method's works of separation did worse than predicting no change. They are those of ideal, clean faces, and can be many times the measured ones, above all on diamond, SiC and nitrides. Where a line on other endings gives only their values, their warnings weren't printed. Such an ending may have a field, charge in its bands, next to no gap or rearranged atoms, as about half of those in a test of junctions did. Our DFT code often warns that a k-mesh, which is shifted off Γ, lacks the crystal's symmetry. For 107 bulk crystals with that warning, the HSE06 gaps were within 0.1 eV of VASP's. Its effect on the slabs is untested.", "warnings": ["Nothing tests whether the two crystals would react, or whether this interface could be grown. Other faces, endings or oxygen contents can give very different values."], "substrate": {"formula": "YOF", "space_group": "R-3m", "lattice_lengths_A": [3.786, 3.786, 18.832], "face": "(0001)", "cells_in_the_ending": 1, "outer_planes_before_relaxing": "F, Y at 1.0 Å, O at 1.6 Å", "hse06_gap_eV": 6.66, "spin_orbit_coupling_included": true, "bare_ionisation_energy_eV": 7.53, "bare_electron_affinity_eV": 0.87}, "film": {"formula": "CoPt", "space_group": "P4/mmm", "lattice_lengths_A": [2.672, 2.672, 3.711], "face": "(001)", "cells_in_the_ending": 1, "outer_planes_before_relaxing": "Co, Pt at 1.9 Å", "bare_work_function_eV": 4.43}, "fit": "5 cells of CoPt(001) on 3 of YOF(0001), with [110] along [1-210], in 37.2 Å² and 94 atoms; the film is strained by +4.1% and +0.2% in the plane and −2.4% along its normal", "values": {"electron_barrier_eV": 2.65, "hole_barrier_eV": 4.01, "work_of_separation_J_per_m2": 0.65, "shortest_distance_across_A": 2.22, "interface_dipole_eV": 0.92}, "standard_errors": {}, "definitions": {"electron_barrier_eV": "The substrate's conduction edge less the Fermi level.", "hole_barrier_eV": "The Fermi level less the substrate's valence edge.", "work_of_separation_J_per_m2": "The energy to part the interface into two relaxed slabs, with the film still strained.", "shortest_distance_across_A": "The shortest distance between an atom of the substrate and one of the film.", "interface_dipole_eV": "How far joining raises the film's levels against the substrate's, from where a common vacuum level puts them."}, "search": ["the learned potential PET-MAD, with D3's dispersion, relaxed 32 placings of 2 pairs of endings, and has a work of separation of 1.05 J/m² for this one", "YOF ends, before relaxing and in one cell of its face, in F, Y at 1.0 Å, O at 1.6 Å", "CoPt ends, before relaxing and in one cell of its face, in Co, Pt at 1.9 Å", "the potential has no spin, and was given Ni in place of Co", "in the search, ferromagnetic CoPt kept its bulk's structure throughout"], "other_endings": ["in the same DFT with CoPt ending in Pt, Co at 1.9 Å, which ranks 0.11 J/m² behind: electron barrier 3.77 eV, hole barrier 2.89 eV, dipole +0.65 eV and work of separation 0.54 J/m²"], "bonding": "shortest distance across 2.22 Å (Co–F, the film's atom first); contacts within 1.17 times their covalent radii and 0.7 Å of both atoms' shortest: Co–Y 2.7 per nm² at 3.29 Å", "structure": {"cell_A": [[3.786, 0.0, 0.0], [-1.893, 9.836, 0.0], [0.0, 0.0, 46.08]], "symbols": "F Y O O Y F F Y O O Y F F Y O O Y F F Y O O Y F F Y O O Y F F Y O O Y F F Y O O Y F F Y O O Y F F Y O O Y F Pt Co Pt Co Pt Co Pt Co Pt Co Pt Co Pt Co Pt Co Pt Co Pt Co Pt Co Pt Co Pt Co Pt Co Pt Co Pt Co Pt Co Pt Co Pt Co Pt Co", "substrate_atoms": 54, "positions_from_the_learned_potential_A": [[1.9, 1.1, 7.03], [0.0, 2.19, 8.09], [0.0, 0.0, 8.66], [0.0, 2.19, 10.35], [1.89, 3.28, 10.91], [1.89, 1.09, 11.97], [1.89, 3.28, 13.32], [1.89, 1.09, 14.37], [0.0, 2.19, 14.93], [1.89, 1.09, 16.64], [0.0, 2.19, 17.2], [0.0, 0.0, 18.25], [-0.01, 2.19, 19.65], [1.89, 3.28, 20.65], [1.88, 1.09, 21.24], [1.9, 3.27, 22.96], [1.86, 1.09, 23.48], [-0.0, 2.2, 24.64], [0.0, 4.38, 7.03], [1.89, 5.46, 8.09], [1.89, 3.28, 8.66], [1.89, 5.47, 10.35], [-0.0, 6.56, 10.91], [0.0, 4.37, 11.97], [-0.0, 6.56, 13.32], [0.0, 4.37, 14.37], [1.89, 5.46, 14.93], [-0.0, 4.37, 16.64], [1.89, 5.46, 17.2], [1.89, 3.28, 18.25], [1.9, 5.47, 19.65], [0.01, 6.56, 20.64], [-0.0, 4.37, 21.23], [0.03, 6.56, 22.94], [0.01, 4.38, 23.47], [1.98, 5.46, 24.55], [1.9, 7.65, 7.03], [0.0, 8.74, 8.09], [0.0, 6.56, 8.66], [0.0, 8.74, 10.35], [3.79, 0.0, 10.91], [1.89, 7.65, 11.97], [1.89, 9.84, 13.32], [1.89, 7.65, 14.37], [0.0, 8.74, 14.93], [1.89, 7.65, 16.64], [0.0, 8.74, 17.2], [0.0, 6.56, 18.25], [0.0, 8.75, 19.65], [3.77, 0.0, 20.65], [1.91, 7.65, 21.23], [3.75, 0.01, 22.95], [1.91, 7.65, 23.46], [-0.08, 8.75, 24.57], [0.96, 1.33, 39.05], [2.85, 1.33, 37.24], [0.96, 1.33, 35.43], [2.85, 1.33, 33.62], [0.96, 1.33, 31.81], [2.85, 1.33, 30.0], [0.96, 1.33, 28.18], [2.85, 1.33, 26.37], [0.96, 5.26, 39.05], [-0.94, 5.26, 37.24], [0.96, 5.26, 35.43], [-0.94, 5.26, 33.62], [0.96, 5.26, 31.81], [-0.94, 5.26, 30.0], [0.96, 5.26, 28.18], [-0.94, 5.26, 26.37], [2.85, 3.29, 39.05], [0.96, 3.29, 37.24], [2.85, 3.29, 35.43], [0.96, 3.29, 33.62], [2.85, 3.29, 31.81], [0.96, 3.29, 30.0], [2.85, 3.29, 28.18], [0.96, 3.29, 26.37], [0.96, 9.2, 39.05], [-0.94, 9.2, 37.24], [0.96, 9.2, 35.43], [-0.94, 9.2, 33.62], [0.96, 9.2, 31.81], [-0.94, 9.2, 30.0], [0.96, 9.2, 28.18], [-0.94, 9.2, 26.37], [-0.94, 7.23, 39.05], [0.96, 7.23, 37.24], [-0.94, 7.23, 35.43], [0.96, 7.23, 33.62], [-0.94, 7.23, 31.81], [0.96, 7.23, 30.0], [-0.94, 7.23, 28.18], [0.96, 7.23, 26.37]], "relaxed_positions_A": [[1.9, 1.1, 7.03], [0.0, 2.19, 8.09], [0.0, 0.0, 8.66], [0.0, 2.19, 10.35], [1.89, 3.28, 10.91], [1.89, 1.09, 11.97], [1.89, 3.28, 13.32], [1.89, 1.09, 14.37], [0.0, 2.19, 14.93], [1.89, 1.09, 16.64], [0.0, 2.19, 17.2], [0.0, 0.0, 18.25], [-0.0, 2.18, 19.6], [1.9, 3.27, 20.65], [1.88, 1.09, 21.21], [1.91, 3.26, 22.92], [1.87, 1.09, 23.49], [0.0, 2.21, 24.58], [0.0, 4.38, 7.03], [1.89, 5.46, 8.09], [1.89, 3.28, 8.66], [1.89, 5.47, 10.35], [-0.0, 6.56, 10.91], [0.0, 4.37, 11.97], [0.0, 6.56, 13.32], [0.0, 4.37, 14.37], [1.89, 5.46, 14.93], [0.0, 4.37, 16.64], [1.89, 5.46, 17.2], [1.89, 3.28, 18.25], [1.9, 5.46, 19.61], [0.01, 6.56, 20.64], [0.01, 4.37, 21.21], [0.03, 6.56, 22.89], [0.02, 4.37, 23.47], [1.98, 5.48, 24.47], [1.9, 7.65, 7.03], [0.0, 8.74, 8.09], [0.0, 6.56, 8.66], [0.0, 8.74, 10.35], [3.79, 0.0, 10.91], [1.89, 7.65, 11.97], [1.89, 9.84, 13.32], [1.89, 7.65, 14.37], [0.0, 8.74, 14.93], [1.89, 7.65, 16.64], [0.0, 8.74, 17.2], [0.0, 6.56, 18.25], [0.0, 8.74, 19.6], [3.78, 0.0, 20.65], [1.91, 7.66, 21.2], [3.77, 0.01, 22.92], [1.91, 7.65, 23.45], [-0.07, 8.71, 24.51], [0.92, 1.33, 39.17], [2.81, 1.33, 37.36], [0.92, 1.33, 35.55], [2.81, 1.33, 33.74], [0.92, 1.33, 31.93], [2.82, 1.35, 30.13], [0.93, 1.32, 28.32], [2.8, 1.29, 26.56], [0.92, 5.26, 39.17], [-0.98, 5.26, 37.36], [0.92, 5.26, 35.55], [-0.98, 5.26, 33.74], [0.92, 5.26, 31.93], [-0.99, 5.27, 30.12], [0.89, 5.25, 28.29], [-1.0, 5.23, 26.52], [2.81, 3.29, 39.17], [0.92, 3.29, 37.36], [2.81, 3.29, 35.55], [0.92, 3.29, 33.74], [2.81, 3.29, 31.93], [0.9, 3.28, 30.12], [2.8, 3.3, 28.29], [0.92, 3.29, 26.55], [0.92, 9.19, 39.17], [-0.98, 9.19, 37.36], [0.92, 9.19, 35.55], [-0.98, 9.19, 33.74], [0.92, 9.19, 31.93], [-0.96, 9.18, 30.12], [0.93, 9.2, 28.3], [-0.96, 9.24, 26.52], [-0.98, 7.23, 39.17], [0.92, 7.23, 37.36], [-0.98, 7.23, 35.55], [0.92, 7.23, 33.74], [-0.98, 7.23, 31.93], [0.91, 7.23, 30.11], [-0.98, 7.23, 28.28], [0.94, 7.21, 26.57]], "largest_force_eV_per_A": 0.067}, "run_times": ["structure search with the learned potential PET-MAD and D3 (94 atoms): 135 s on 16 vCPUs (AMD EPYC).", "r²SCAN+rVV10 potentials and edges of a bulk crystal in our DFT code (6 atoms): 11 s on 16 vCPUs (AMD EPYC).", "HSE06 band edges of a bulk crystal in our DFT code (6 atoms): 9 s on 16 vCPUs (AMD EPYC).", "r²SCAN+rVV10 relaxation of a slab in our DFT code, 5 runs (40 to 94 atoms): 56 to 1,168 s each on 16 vCPUs (AMD EPYC, Intel Xeon).", "r²SCAN+rVV10 single point of a slab in our DFT code, 2 runs (94 atoms): 767 to 996 s each on 60 vCPUs (AMD EPYC).", "r²SCAN+rVV10 single point of a slab in our DFT code, 3 runs (40 to 54 atoms): 48 to 419 s each on 16 vCPUs (AMD EPYC)."]}